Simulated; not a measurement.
{"material": "P4₂/mnm TaO₂(110) on C2/m MgMoO₄(110)", "family": "metals on semiconductors and insulators", "design": {"substrate": "MgMoO4", "film": "TaO2", "fit": 1}, "method": "One abrupt interface between two stoichiometric slabs in vacuum, at 0 K, with the film strained to the substrate. Indices are on the axes of each space group's standard setting. Each crystal was relaxed beforehand in r²SCAN+rVV10 in VASP. The learned potential PET-MAD ranked its faces and endings, and with D3 chose the arrangement, and but for magnetic metals and some other magnets set the film's thinning and inner displacements and each slab's far face, which DFT holds as they are. r²SCAN+rVV10 in our DFT code (PAW, 480 eV, dipole correction) relaxed up to 6 Å on each side of the interface, and the same atoms of each slab alone, for up to three pairs of endings. The values are those of the pair with the highest work of separation less the cost of its two cuts, which is the potential's less what the bare slabs gain in DFT. Band edges are those of the unstrained bulk crystals in HSE06, plus any spin–orbit shift from r²SCAN in VASP, lined up by the atoms' potentials in each slab's middle, and followed to the interface along any field there.", "check_against_measurements": {"summary": "The barriers were compared with published measurements on 249 pairs, whatever face was measured and with a pair's two barriers related by its measured gap, and were 0.45 eV off for electrons and 0.53 for holes (root mean square), with the largest misses on wide gaps. Their differences between two substrates under one metal beat predicting none, though for electrons only narrowly without the gaps of over 5 eV, but those between two metals on one substrate didn't: they were 0.44 eV off against 0.38, though 70% of those measured at 0.2 eV or more had the right sign. The works were compared with those of 62 pairs, mostly from liquid drops on ceramics or glass and then raised by 28% (the median by which the solid metals' calculated surface energies exceed their liquids' measured surface tensions), and were 0.76 J/m² too high on average, most of all on nitrides, SiC and diamond, and their differences were worse than predicting none (1.04 against 0.54 J/m²). The dipole is unchecked. Where two metals' barriers were calculated to differ by 0.65 eV or more, the measured difference was typically a third of that, so a ranking of metals is the calculation's, and may not hold in real contacts. The 25 electron barriers that were calculated at 0.6 eV or less, with 1.5 eV or more for holes, were 0.5 eV too low on average. About a fifth of the library was added after this comparison: most of its magnets, ordered alloys and semimetals, every crystal of over 24 atoms, and those with Pr, Nd or a noble gas. Eleven electron barriers with those metals, seven of them Cr's, were then 0.77 eV off, or 0.43 without Cr on BN, which was 2.2 eV too low. Three more were stopped unfinished.", "properties": {"electron barrier": {"bar": "missed, with an error in a change of substrate of 0.63 eV, against a bar of 0.40 and 1.31 for predicting no change", "least_change_taken_as_resolved": "0.65 eV"}, "hole barrier": {"bar": "missed, with an error in a change of substrate of 0.80 eV, against a bar of 0.40 and 1.71 for predicting no change", "least_change_taken_as_resolved": "0.8 eV"}}, "failed": {"a barrier's change between two metals on one substrate": "an error of 0.44 eV, against a bar of 0.40 and 0.38 for predicting no change", "work of separation": "an error in a change of 1.04 J/m², against a bar of 0.45 and 0.54 for predicting no change"}}, "known_limit": "Against measurements of liquid metals on crystals with a gap, this method's works of separation did worse than predicting no change. They are those of ideal, clean faces, and can be many times the measured ones, above all on diamond, SiC and nitrides.", "warnings": ["Nothing tests how far the two crystals would react in time, or whether this interface could be grown. Other faces, endings or oxygen contents can give very different values."], "caution": "Some of these results are doubtful; see the notes after them.", "substrate": {"formula": "MgMoO4", "space_group": "C2/m", "lattice_lengths_A": [10.24, 9.211, 7.018], "face": "(110)", "cells_in_the_ending": 1, "outer_planes_before_relaxing": "O₂, Mg₂O₄ at 0.6 Å, Mo₂ at 1.0 Å, O₃ at 2.6 Å", "on_the_relaxed_bare_face": "each element's outermost atom lies at a depth of 0.0 Å for O, 0.5 Å for Mg and 0.8 Å for Mo", "hse06_gap_eV": 5.12, "r2scan_rvv10_gap_without_spin_orbit_coupling_eV": 4.03, "spin_orbit_coupling_included": true, "bare_ionisation_energy_eV": 7.97, "bare_electron_affinity_eV": 2.86}, "film": {"formula": "TaO2", "space_group": "P4_2/mnm", "lattice_lengths_A": [4.948, 4.948, 2.853], "face": "(110)", "cells_in_the_ending": 1, "outer_planes_before_relaxing": "O, Ta₂O₂ at 1.5 Å", "on_the_relaxed_bare_face": "each element's outermost atom lies at a depth of 0.0 Å for O and 1.2 Å for Ta", "note": "The lattice lengths are the unstrained crystal's, and the bare levels the strained film's.", "bare_work_function_eV": 4.47}, "fit": "5 cells of TaO₂(110) on 2 of MgMoO₄(110), with [1-12] along [1-12], in 94.3 Å² and 264 atoms; the film is strained by −1.4% and −4.3% in the plane and +1.3% along its normal", "values": {"electron_barrier_eV": 0.56, "hole_barrier_eV": 4.55, "work_of_separation_J_per_m2": 0.75, "shortest_distance_across_A": 1.93, "interface_dipole_eV": 1.05}, "standard_errors": {}, "definitions": {"electron_barrier_eV": "The substrate's conduction edge less the Fermi level.", "hole_barrier_eV": "The Fermi level less the substrate's valence edge.", "work_of_separation_J_per_m2": "The energy to part the interface into two relaxed slabs, with the film still strained.", "shortest_distance_across_A": "The shortest distance between an atom of the substrate and one of the film.", "interface_dipole_eV": "How far joining raises the film's levels against the substrate's, from where a common vacuum level puts them."}, "search": ["the learned potential PET-MAD, with D3's dispersion, relaxed 32 placings, and has a work of separation of 0.93 J/m² for this one", "MgMoO₄ ends, before relaxing and in one cell of its face, in O₂, Mg₂O₄ at 0.6 Å, Mo₂ at 1.0 Å, O₃ at 2.6 Å", "TaO₂ ends, before relaxing and in one cell of its face, in O, Ta₂O₂ at 1.5 Å"], "other_endings": [], "bonding": "shortest distance across 1.93 Å (Ta–O, the film's atom first); contacts within 1.17 times their covalent radii and 0.7 Å of both atoms' shortest: Ta–O 3.2 per nm² at 1.93–2.24 Å, O–Mg 4.2 per nm² at 2.03–2.31 Å, O–Mo 1.1 per nm² at 2.42 Å", "structure": {"cell_A": [[-5.328, 6.843, 0.0], [-8.445, -6.843, 0.0], [0.0, 0.0, 48.0]], "symbols": "O O Mg O O Mg O O Mo Mo O O O O Mo Mo O O Mg O O Mg O O O O Mg O O Mg O O Mo Mo O O O O Mo Mo O O Mg O O Mg O O O O Mg O O Mg O O Mo Mo O O O O Mo Mo O O Mg O O Mg O O O O Mg O O Mg O O Mo Mo O O O O Mo Mo O O Mg O O Mg O O O O Mg O O Mg O O Mo Mo O O O O Mo Mo O O Mg O O Mg O O O O Mg O O Mg O O Mo Mo O O O O Mo Mo O O Mg O O Mg O O O Ta Ta O O O O Ta Ta O O O O Ta Ta O O O O Ta Ta O O O O Ta Ta O O O O Ta Ta O O O O Ta Ta O O O O Ta Ta O O O O Ta Ta O O O O Ta Ta O O O O Ta Ta O O O O Ta Ta O O O O Ta Ta O O O O Ta Ta O O O O Ta Ta O O O O Ta Ta O O O O Ta Ta O O O O Ta Ta O O O O Ta Ta O O O O Ta Ta O O O", "substrate_atoms": 144, "positions_from_the_learned_potential_A": [[-9.82, -2.01, 7.34], [-8.15, -4.3, 7.59], [-10.19, -3.96, 7.8], [-1.72, 0.81, 7.57], [-5.47, 5.37, 7.77], [-6.57, 0.49, 7.97], [-3.75, 3.11, 7.77], [-4.56, 0.21, 7.83], [-9.84, -0.44, 8.12], [-5.33, 3.68, 8.27], [-10.33, -3.78, 9.77], [-9.55, -0.69, 9.83], [-6.27, 0.65, 9.92], [-5.54, 3.63, 10.0], [-10.57, -3.85, 11.49], [-6.01, 0.25, 11.59], [-11.33, -0.47, 11.84], [-3.7, 3.53, 11.95], [-9.31, -0.65, 11.86], [-1.98, 1.32, 11.97], [-7.25, -1.0, 11.95], [-5.68, 3.79, 12.04], [-9.35, -2.74, 12.29], [-5.99, 1.81, 12.49], [-9.13, -0.58, 13.97], [-5.78, 3.97, 14.17], [-9.44, -2.56, 14.42], [-9.43, -4.6, 14.53], [-13.15, -0.08, 14.57], [-5.81, 1.88, 14.58], [-11.43, -2.33, 14.63], [-3.78, 1.67, 14.66], [-2.21, 0.96, 14.9], [-4.58, 5.07, 15.04], [-9.47, -2.32, 16.42], [-1.95, 0.56, 16.57], [-5.56, 2.08, 16.59], [-4.92, 4.96, 16.74], [-9.82, -2.43, 18.12], [-5.3, 1.67, 18.26], [-3.73, 0.96, 18.51], [-11.41, -1.88, 18.53], [-1.7, 0.75, 18.59], [-9.69, -4.13, 18.6], [-6.53, 0.39, 18.63], [-4.96, 5.19, 18.74], [-8.62, -1.33, 18.99], [-5.27, 3.22, 19.2], [-1.51, 0.82, 20.67], [-5.05, 5.37, 20.87], [-8.72, -1.19, 21.02], [-8.73, -3.23, 21.32], [-5.63, 1.35, 21.5], [-5.12, 3.29, 21.27], [-10.6, -0.94, 21.69], [-3.12, 3.04, 21.44], [-9.98, -4.51, 21.62], [-12.28, -0.38, 21.76], [-8.99, -2.65, 24.22], [-9.78, -5.12, 23.23], [-4.86, 3.79, 23.49], [-12.87, -0.32, 23.37], [-9.27, -1.3, 25.26], [-4.68, 3.06, 25.04], [-3.04, 2.47, 25.15], [-10.83, -0.66, 24.86], [-9.59, -5.0, 25.19], [-9.5, -2.42, 26.76], [-5.67, 1.6, 24.96], [-12.72, -0.31, 25.38], [-1.03, -0.29, 25.32], [-4.4, 4.44, 26.44], [-2.93, -2.01, 7.34], [-6.59, 2.54, 7.59], [-8.63, 2.88, 7.8], [-8.61, 0.81, 7.57], [-7.03, -1.48, 7.77], [-8.13, -6.36, 7.97], [-5.31, -3.73, 7.77], [-11.44, 0.21, 7.83], [-2.95, -0.44, 8.12], [-6.89, -3.16, 8.27], [-8.77, 3.07, 9.77], [-2.66, -0.69, 9.83], [-7.83, -6.19, 9.92], [-7.09, -3.21, 10.0], [-9.01, 2.99, 11.49], [-12.9, 0.25, 11.59], [-4.45, -0.47, 11.84], [-5.26, -3.31, 11.95], [-2.42, -0.65, 11.86], [-8.86, 1.32, 11.97], [-5.69, 5.84, 11.95], [-7.24, -3.06, 12.04], [-7.79, 4.11, 12.29], [-7.55, -5.03, 12.49], [-2.24, -0.58, 13.97], [-7.33, -2.87, 14.17], [-7.88, 4.29, 14.42], [-7.87, 2.24, 14.53], [-6.27, -0.08, 14.57], [-7.37, -4.96, 14.58], [-4.54, -2.33, 14.63], [-10.67, 1.67, 14.66], [-9.09, 0.96, 14.9], [-6.14, -1.78, 15.04], [-7.92, 4.52, 16.42], [-8.84, 0.56, 16.57], [-7.12, -4.76, 16.59], [-6.48, -1.89, 16.74], [-8.26, 4.41, 18.12], [-6.86, -5.17, 18.26], [-10.62, 0.96, 18.51], [-4.53, -1.88, 18.53], [-8.59, 0.75, 18.59], [-8.13, 2.72, 18.6], [-8.08, -6.45, 18.63], [-6.52, -1.65, 18.74], [-1.73, -1.33, 18.99], [-6.83, -3.63, 19.2], [-8.4, 0.82, 20.67], [-6.61, -1.47, 20.87], [-1.84, -1.18, 21.09], [-7.15, 3.62, 21.17], [-6.98, -5.56, 21.2], [-6.66, -3.56, 21.26], [-3.8, -0.76, 21.1], [-4.63, -3.7, 21.28], [-8.41, 2.4, 21.55], [-5.37, -0.38, 21.72], [-2.26, -1.45, 23.12], [-8.26, 2.09, 23.26], [-6.36, -3.31, 23.38], [-5.46, -0.71, 23.42], [-2.25, -1.51, 24.85], [-6.28, -3.75, 25.05], [-10.01, 2.49, 25.35], [-3.87, -1.21, 25.5], [-7.9, 1.84, 25.21], [-6.99, 3.74, 25.49], [-7.54, -5.0, 25.26], [-5.83, -0.4, 25.39], [-7.93, -0.19, 24.84], [-6.57, -2.36, 26.33], [-6.87, -2.67, 40.66], [-12.29, 0.73, 38.99], [-5.5, -2.7, 39.35], [-10.9, 2.11, 39.52], [-10.93, -0.66, 39.49], [-6.88, -2.69, 37.83], [-12.3, 0.75, 37.15], [-6.88, -2.68, 35.66], [-10.92, 0.74, 35.57], [-11.01, -1.19, 35.78], [-5.51, -4.16, 35.77], [-12.3, 0.74, 34.09], [-6.88, -2.67, 33.63], [-12.18, 0.74, 32.06], [-5.53, -2.68, 32.07], [-10.88, 2.23, 32.15], [-10.86, -0.76, 32.06], [-6.84, -2.75, 30.47], [-12.22, 0.8, 30.04], [-6.82, -2.59, 28.48], [-10.72, 0.71, 28.46], [-11.0, -1.27, 28.75], [-5.5, -4.16, 28.26], [-12.3, 0.39, 27.25], [-4.12, -2.67, 40.66], [-9.53, 0.73, 38.99], [-8.07, 4.14, 39.35], [-8.14, 2.11, 39.52], [-8.18, -0.66, 39.49], [-4.12, -2.69, 37.83], [-9.54, 0.75, 37.15], [-4.12, -2.68, 35.66], [-8.16, 0.74, 35.57], [-8.25, -1.19, 35.78], [-8.08, 2.69, 35.77], [-9.54, 0.74, 34.09], [-4.12, -2.67, 33.63], [-9.51, 0.73, 32.05], [-8.11, 4.13, 32.17], [-8.12, 2.2, 32.17], [-8.12, -0.77, 32.03], [-4.08, -2.82, 30.52], [-9.53, 0.9, 30.08], [-4.13, -2.68, 28.66], [-8.17, 0.88, 28.49], [-8.18, -1.09, 28.79], [-8.12, 2.87, 27.9], [-9.5, 0.38, 27.0], [-6.69, 4.17, 40.66], [-6.78, 0.73, 38.99], [-5.31, 4.14, 39.35], [-5.39, 2.11, 39.52], [-5.42, -0.66, 39.49], [-6.69, 4.15, 37.83], [-6.79, 0.75, 37.15], [-6.7, 4.17, 35.66], [-5.41, 0.74, 35.57], [-5.5, -1.19, 35.78], [-5.33, 2.69, 35.77], [-6.79, 0.74, 34.09], [-6.7, 4.17, 33.63], [-6.76, 0.74, 32.07], [-5.28, 4.19, 32.08], [-5.4, 2.24, 32.14], [-5.38, -0.73, 31.98], [-6.74, 4.05, 30.58], [-6.81, 0.95, 30.11], [-6.73, 4.17, 28.73], [-5.6, 0.81, 28.53], [-5.35, -1.14, 28.62], [-5.35, 2.74, 28.36], [-6.78, 0.59, 27.0], [-3.94, 4.17, 40.66], [-4.02, 0.73, 38.99], [-11.01, -2.7, 39.35], [-2.63, 2.11, 39.52], [-2.67, -0.66, 39.49], [-3.94, 4.15, 37.83], [-4.03, 0.75, 37.15], [-3.94, 4.17, 35.66], [-2.65, 0.74, 35.57], [-2.74, -1.19, 35.78], [-2.57, 2.69, 35.77], [-4.03, 0.74, 34.09], [-3.94, 4.17, 33.63], [-4.0, 0.76, 32.01], [-11.12, -2.68, 32.05], [-2.6, 2.25, 32.14], [-2.66, -0.78, 31.96], [-4.01, 4.16, 30.48], [-4.01, 0.85, 29.97], [-4.09, 4.29, 28.41], [-2.7, 0.87, 28.43], [-2.73, -1.23, 28.26], [-2.64, 2.91, 28.51], [-4.08, 0.85, 27.23], [-9.63, -2.67, 40.66], [-1.27, 0.73, 38.99], [-8.25, -2.7, 39.35], [-8.32, -4.74, 39.52], [-5.24, 6.19, 39.49], [-9.63, -2.69, 37.83], [-1.28, 0.75, 37.15], [-9.63, -2.68, 35.66], [-8.34, -6.1, 35.57], [-5.32, 5.65, 35.78], [-8.26, -4.16, 35.77], [-1.28, 0.74, 34.09], [-9.63, -2.67, 33.63], [-1.35, 0.73, 32.03], [-8.18, -2.73, 32.09], [-8.32, -4.71, 32.09], [-5.23, 6.18, 32.04], [-9.61, -2.75, 30.64], [-1.32, 0.85, 30.0], [-9.49, -2.61, 28.66], [-8.24, -6.03, 28.62], [-5.51, 5.73, 28.72], [-8.16, -4.1, 28.53], [-1.22, 1.13, 27.28]], "relaxed_positions_A": [[-9.82, -2.01, 7.34], [-8.15, -4.3, 7.59], [-10.19, -3.96, 7.8], [-1.72, 0.81, 7.57], [-5.47, 5.37, 7.77], [-6.57, 0.49, 7.97], [-3.75, 3.11, 7.77], [-4.56, 0.21, 7.83], [-9.84, -0.44, 8.12], [-5.33, 3.68, 8.27], [-10.33, -3.78, 9.77], [-9.55, -0.69, 9.83], [-6.27, 0.65, 9.92], [-5.54, 3.63, 10.0], [-10.57, -3.85, 11.49], [-6.01, 0.25, 11.59], [-11.33, -0.47, 11.84], [-3.7, 3.53, 11.95], [-9.31, -0.65, 11.86], [-1.98, 1.32, 11.97], [-7.25, -1.0, 11.95], [-5.68, 3.79, 12.04], [-9.35, -2.74, 12.29], [-5.99, 1.81, 12.49], [-9.13, -0.58, 13.97], [-5.78, 3.97, 14.17], [-9.44, -2.56, 14.42], [-9.43, -4.6, 14.53], [-13.15, -0.08, 14.57], [-5.81, 1.88, 14.58], [-11.43, -2.33, 14.63], [-3.78, 1.67, 14.66], [-2.21, 0.96, 14.9], [-4.58, 5.07, 15.04], [-9.47, -2.32, 16.42], [-1.95, 0.56, 16.57], [-5.56, 2.08, 16.59], [-4.92, 4.96, 16.74], [-9.82, -2.43, 18.12], [-5.3, 1.67, 18.26], [-3.73, 0.96, 18.51], [-11.41, -1.88, 18.53], [-1.7, 0.75, 18.59], [-9.69, -4.13, 18.6], [-6.53, 0.39, 18.63], [-4.96, 5.19, 18.74], [-8.62, -1.33, 18.99], [-5.27, 3.22, 19.2], [-1.51, 0.82, 20.67], [-5.05, 5.37, 20.87], [-8.71, -1.19, 21.06], [-8.73, -3.23, 21.29], [-5.63, 1.34, 21.45], [-5.12, 3.3, 21.35], [-10.61, -0.94, 21.66], [-3.12, 3.02, 21.44], [-9.98, -4.51, 21.64], [-12.28, -0.38, 21.76], [-9.08, -2.6, 24.11], [-9.76, -5.14, 23.23], [-4.89, 3.81, 23.42], [-12.88, -0.3, 23.36], [-9.29, -1.28, 25.2], [-4.68, 3.07, 24.99], [-3.05, 2.48, 25.06], [-10.84, -0.58, 24.82], [-9.62, -5.01, 25.24], [-9.48, -2.41, 26.68], [-5.67, 1.62, 24.89], [-12.72, -0.29, 25.41], [-1.05, -0.31, 25.3], [-4.42, 4.45, 26.36], [-2.93, -2.01, 7.34], [-6.59, 2.54, 7.59], [-8.63, 2.88, 7.8], [-8.61, 0.81, 7.57], [-7.03, -1.48, 7.77], [-8.13, -6.36, 7.97], [-5.31, -3.73, 7.77], [-11.44, 0.21, 7.83], [-2.95, -0.44, 8.12], [-6.89, -3.16, 8.27], [-8.77, 3.07, 9.77], [-2.66, -0.69, 9.83], [-7.83, -6.19, 9.92], [-7.09, -3.21, 10.0], [-9.01, 2.99, 11.49], [-12.9, 0.25, 11.59], [-4.45, -0.47, 11.84], [-5.26, -3.31, 11.95], [-2.42, -0.65, 11.86], [-8.86, 1.32, 11.97], [-5.69, 5.84, 11.95], [-7.24, -3.06, 12.04], [-7.79, 4.11, 12.29], [-7.55, -5.03, 12.49], [-2.24, -0.58, 13.97], [-7.33, -2.87, 14.17], [-7.88, 4.29, 14.42], [-7.87, 2.24, 14.53], [-6.27, -0.08, 14.57], [-7.37, -4.96, 14.58], [-4.54, -2.33, 14.63], [-10.67, 1.67, 14.66], [-9.09, 0.96, 14.9], [-6.14, -1.78, 15.04], [-7.92, 4.52, 16.42], [-8.84, 0.56, 16.57], [-7.12, -4.76, 16.59], [-6.48, -1.89, 16.74], [-8.26, 4.41, 18.12], [-6.86, -5.17, 18.26], [-10.62, 0.96, 18.51], [-4.53, -1.88, 18.53], [-8.59, 0.75, 18.59], [-8.13, 2.72, 18.6], [-8.08, -6.45, 18.63], [-6.52, -1.65, 18.74], [-1.73, -1.33, 18.99], [-6.83, -3.63, 19.2], [-8.4, 0.82, 20.67], [-6.61, -1.47, 20.87], [-1.84, -1.17, 21.14], [-7.16, 3.62, 21.17], [-6.99, -5.57, 21.16], [-6.66, -3.56, 21.3], [-3.8, -0.77, 21.03], [-4.63, -3.71, 21.26], [-8.42, 2.4, 21.57], [-5.35, -0.38, 21.7], [-2.3, -1.46, 23.12], [-8.28, 2.08, 23.26], [-6.39, -3.26, 23.34], [-5.39, -0.69, 23.39], [-2.28, -1.52, 24.85], [-6.33, -3.73, 25.01], [-10.05, 2.51, 25.31], [-3.88, -1.24, 25.52], [-7.97, 1.78, 25.3], [-7.04, 3.72, 25.47], [-7.59, -4.99, 25.2], [-5.84, -0.36, 25.38], [-7.91, -0.2, 24.75], [-6.59, -2.37, 26.26], [-6.89, -2.65, 40.63], [-12.31, 0.75, 38.96], [-5.52, -2.68, 39.33], [-10.92, 2.13, 39.5], [-10.95, -0.64, 39.46], [-6.9, -2.67, 37.8], [-12.32, 0.78, 37.12], [-6.9, -2.66, 35.63], [-10.94, 0.77, 35.54], [-11.03, -1.17, 35.75], [-5.53, -4.14, 35.74], [-12.32, 0.76, 34.06], [-6.9, -2.65, 33.6], [-12.22, 0.75, 32.05], [-5.55, -2.65, 32.04], [-10.93, 2.26, 32.15], [-10.83, -0.74, 32.06], [-6.86, -2.72, 30.48], [-12.2, 0.78, 30.0], [-6.79, -2.61, 28.48], [-10.67, 0.7, 28.41], [-11.01, -1.26, 28.66], [-5.51, -4.18, 28.25], [-12.31, 0.49, 27.24], [-4.14, -2.65, 40.63], [-9.55, 0.75, 38.96], [-8.09, 4.16, 39.33], [-8.16, 2.13, 39.5], [-8.2, -0.64, 39.46], [-4.14, -2.67, 37.8], [-9.56, 0.78, 37.12], [-4.14, -2.66, 35.63], [-8.18, 0.77, 35.54], [-8.27, -1.17, 35.75], [-8.1, 2.71, 35.74], [-9.56, 0.76, 34.06], [-4.14, -2.65, 33.6], [-9.58, 0.78, 32.03], [-8.16, 4.13, 32.14], [-8.09, 2.19, 32.16], [-8.12, -0.67, 32.02], [-4.12, -2.81, 30.5], [-9.53, 0.89, 30.05], [-4.19, -2.65, 28.6], [-8.16, 0.85, 28.48], [-8.15, -1.13, 28.77], [-8.11, 2.87, 27.98], [-9.45, 0.42, 26.91], [-6.71, 4.19, 40.63], [-6.8, 0.75, 38.96], [-5.33, 4.16, 39.33], [-5.41, 2.13, 39.5], [-5.44, -0.64, 39.46], [-6.71, 4.17, 37.8], [-6.81, 0.78, 37.12], [-6.72, 4.19, 35.63], [-5.43, 0.77, 35.54], [-5.52, -1.17, 35.75], [-5.35, 2.71, 35.74], [-6.81, 0.76, 34.06], [-6.72, 4.19, 33.6], [-6.67, 0.77, 32.05], [-5.27, 4.24, 32.06], [-5.41, 2.31, 32.1], [-5.36, -0.72, 31.94], [-6.77, 4.09, 30.58], [-6.82, 0.97, 30.08], [-6.73, 4.22, 28.73], [-5.63, 0.83, 28.49], [-5.4, -1.09, 28.58], [-5.4, 2.78, 28.28], [-6.79, 0.64, 26.93], [-3.96, 4.19, 40.63], [-4.04, 0.75, 38.96], [-11.03, -2.68, 39.33], [-2.65, 2.13, 39.5], [-2.69, -0.64, 39.46], [-3.96, 4.17, 37.8], [-4.05, 0.78, 37.12], [-3.96, 4.19, 35.63], [-2.67, 0.77, 35.54], [-2.76, -1.17, 35.75], [-2.59, 2.71, 35.74], [-4.05, 0.76, 34.06], [-3.96, 4.19, 33.6], [-4.01, 0.8, 31.99], [-11.14, -2.64, 32.02], [-2.6, 2.3, 32.03], [-2.68, -0.78, 31.96], [-4.03, 4.21, 30.43], [-4.03, 0.9, 29.9], [-4.1, 4.28, 28.38], [-2.74, 0.86, 28.38], [-2.76, -1.18, 28.28], [-2.62, 2.91, 28.5], [-4.11, 0.9, 27.15], [-9.65, -2.65, 40.63], [-1.29, 0.75, 38.96], [-8.27, -2.68, 39.33], [-8.34, -4.72, 39.5], [-5.26, 6.21, 39.46], [-9.65, -2.67, 37.8], [-1.3, 0.78, 37.12], [-9.65, -2.66, 35.63], [-8.36, -6.08, 35.54], [-5.34, 5.67, 35.75], [-8.28, -4.14, 35.74], [-1.3, 0.76, 34.06], [-9.65, -2.65, 33.6], [-1.39, 0.77, 32.01], [-8.21, -2.67, 32.07], [-8.35, -4.65, 32.02], [-5.31, 6.2, 31.98], [-9.62, -2.65, 30.59], [-1.33, 0.8, 29.94], [-9.51, -2.58, 28.6], [-8.24, -6.02, 28.63], [-5.51, 5.75, 28.53], [-8.21, -4.08, 28.6], [-1.22, 1.16, 27.26]], "largest_force_eV_per_A": 0.069}, "notes_on_the_results": {"warnings": ["The joined cell has rearranged, moving an atom of O in MgMoO₄ by 2.0 Å, and another search could end elsewhere.", "Alone, the slab of TaO₂ has rearranged, moving an atom of O by 1.4 Å. Its bare levels are that slab's, and the work is measured against it."]}, "run_times": ["structure search with the learned potential PET-MAD and D3 (264 atoms): 1,306 s on 16 vCPUs (AMD EPYC).", "r²SCAN+rVV10 potentials and edges of a bulk crystal in our DFT code (24 atoms): 17 s on 16 vCPUs (Intel Xeon).", "HSE06 band edges of a bulk crystal in our DFT code (24 atoms): 19 s on 60 vCPUs (AMD EPYC).", "r²SCAN+rVV10 relaxation of a slab in our DFT code, 3 runs (120 to 264 atoms): 180 to 1,489 s each on 16 vCPUs (AMD EPYC).", "r²SCAN+rVV10 single point of a slab in our DFT code (264 atoms): 437 s on 60 vCPUs (Intel Xeon).", "r²SCAN+rVV10 single point of a slab in our DFT code, 2 runs (120 to 144 atoms): 115 to 262 s each on 16 vCPUs (AMD EPYC, Intel Xeon)."]}